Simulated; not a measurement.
{"formula": "Pd2Pt6Ga", "space_group": "P4_2/mnm", "property": "Bader charges", "method": {"name": "r²SCAN, with Bader's analysis of the density", "program": "our DFT code", "known_error": "In our tests on over 100 crystals, our DFT code's and VASP's mean charges of an element differed by 0.01 e in the median, and by about 0.3 e at most, in perchlorates, where our DFT code's match a calculation with all the electrons."}, "notes": ["Sites are numbered by element in the order of the structure's list, and are given only where an element's atoms differ by 0.05 e or more.", "A Bader charge is not an oxidation state: in a salt it's usually smaller, and in an alloy it also counts how the atoms share the space.", "Our own script averages the atoms' charges, and gives any maximum of the density on a bond between two like atoms of a non-metal or metalloid to those atoms.", "Electrons between the atoms, as in an electride, count as an atom's unless the density has a maximum there.", "The values leave out spin–orbit coupling."], "structure": {"cell": {"a": 8.317, "c": 3.902}, "sites": [["Pd", "4f", 0.339, 0.339, 0], ["Pt", "4g", 0.334, 0.666, 0], ["Pt", "8i", 0.0034, 0.3305, 0], ["Ga", "2a", 0, 0, 0]], "relaxed_in": "r²SCAN", "starting_structure": "a guess, made by putting other elements into another crystal's structure, and relaxing or resizing it with learned potentials"}, "values": {"mean_charges_e": {"Pd": 0.05, "Pt": -0.18, "Ga": 0.98}, "charges_of_unlike_sites_e": {"Pt1": -0.22, "Pt2": -0.16}, "mean_basin_volumes_Å3": {"Pd": 13.9, "Pt": 16.1, "Ga": 10.4}}, "ground_state": {"method": "r²SCAN", "program": "our DFT code", "energy_above_hull_meV_per_atom": 1, "magnetic_order": "none"}, "run_times": {"this_property": ["Our DFT code, r²SCAN single point with Bader charges (18 atoms, 350 k-points): 22 s on 16 vCPUs (Intel Xeon)."]}}